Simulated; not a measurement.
{"formula": "Sc3SbO7", "space_group": "Cmcm", "property": "Bader charges", "method": {"name": "r²SCAN, with Bader's analysis of the density", "program": "our DFT code", "known_error": "In our tests on over 100 crystals, our DFT code's and VASP's mean charges of an element differed by 0.01 e in the median, and by about 0.3 e at most, in perchlorates, where our DFT code's match a calculation with all the electrons."}, "notes": ["Sites are numbered by element in the order of the structure's list, and are given only where an element's atoms differ by 0.05 e or more.", "A Bader charge is not an oxidation state: in a salt it's usually smaller, and in an alloy it also counts how the atoms share the space.", "Our own script averages the atoms' charges, and gives any maximum of the density on a bond between two like atoms of a non-metal or metalloid to those atoms.", "The values leave out spin–orbit coupling.", "The remaining notes are on the crystal's structure and ground state.", "The gap in r²SCAN is typically 20 to 30% too narrow, by our tests."], "structure": {"cell": {"a": 7.085, "b": 9.989, "c": 7.111}, "sites": [["Sc", "4a", 0, 0, 0], ["Sc", "8g", 0.2328, 0.2635, 0.25], ["Sb", "4b", 0, 0.5, 0], ["O", "4c", 0, 0.1424, 0.25], ["O", "4c", 0, 0.419, 0.25], ["O", "4c", 0, 0.8712, 0.25], ["O", "16h", 0.2047, 0.3725, 0.5353]], "relaxed_in": "r²SCAN", "starting_structure": "a guess, made by putting other elements into another crystal's structure, and relaxing or resizing it with learned potentials"}, "values": {"mean_charges_e": {"Sc": 2.14, "Sb": 3.12, "O": -1.36}, "charges_of_unlike_sites_e": {"O1": -1.34, "O2": -1.37, "O3": -1.41, "O4": -1.36}, "mean_basin_volumes_Å3": {"Sc": 8.7, "Sb": 8.6, "O": 13.0}}, "ground_state": {"method": "r²SCAN", "program": "our DFT code", "energy_above_hull_meV_per_atom": 59, "magnetic_order": "none"}, "run_times": {"this_property": ["Our DFT code, r²SCAN single point with Bader charges (22 atoms, 144 k-points): 29 s on 4 vCPUs (AMD EPYC)."]}}